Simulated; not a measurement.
{"material": "R-3m As(0001) on P-43m Cu₃NbSe₄(110)", "family": "metals on semiconductors and insulators", "design": {"substrate": "Cu3NbSe4", "film": "As", "fit": 1}, "method": "One abrupt interface between two stoichiometric slabs in vacuum, at 0 K, with the film strained to the substrate. Indices are on the axes of each space group's standard setting. Each crystal was relaxed beforehand in r²SCAN+rVV10 in VASP. The learned potential PET-MAD ranked its faces and endings, and with D3 chose the arrangement, and but for magnetic metals and some other magnets set the film's thinning and inner displacements and each slab's far face, which DFT holds as they are. r²SCAN+rVV10 in our DFT code (PAW, 480 eV, dipole correction) relaxed up to 6 Å on each side of the interface, and the same atoms of each slab alone, for up to three pairs of endings. The values are those of the pair with the highest work of separation less the cost of its two cuts, which is the potential's less what the bare slabs gain in DFT. Band edges are those of the unstrained bulk crystals in HSE06, plus any spin–orbit shift from r²SCAN in VASP, lined up by the atoms' potentials in each slab's middle, and followed to the interface along any field there.", "check_against_measurements": {"summary": "The barriers were compared with published measurements on 249 pairs, whatever face was measured and with a pair's two barriers related by its measured gap, and were 0.45 eV off for electrons and 0.53 for holes (root mean square), with the largest misses on wide gaps. Their differences between two substrates under one metal beat predicting none, though for electrons only narrowly without the gaps of over 5 eV, but those between two metals on one substrate didn't: they were 0.44 eV off against 0.38, though 70% of those measured at 0.2 eV or more had the right sign. The works were compared with those of 62 pairs, mostly from liquid drops on ceramics or glass and then raised by 28% (the median by which the solid metals' calculated surface energies exceed their liquids' measured surface tensions), and were 0.76 J/m² too high on average, most of all on nitrides, SiC and diamond, and their differences were worse than predicting none (1.04 against 0.54 J/m²). The dipole is unchecked. Where two metals' barriers were calculated to differ by 0.65 eV or more, the measured difference was typically a third of that, so a ranking of metals is the calculation's, and may not hold in real contacts. The 25 electron barriers that were calculated at 0.6 eV or less, with 1.5 eV or more for holes, were 0.5 eV too low on average. About a fifth of the library was added after this comparison: most of its magnets, ordered alloys and semimetals, every crystal of over 24 atoms, and those with Pr, Nd or a noble gas. Eleven electron barriers with those metals, seven of them Cr's, were then 0.77 eV off, or 0.43 without Cr on BN, which was 2.2 eV too low. Three more were stopped unfinished.", "properties": {"electron barrier": {"bar": "missed, with an error in a change of substrate of 0.63 eV, against a bar of 0.40 and 1.31 for predicting no change", "least_change_taken_as_resolved": "0.65 eV"}, "hole barrier": {"bar": "missed, with an error in a change of substrate of 0.80 eV, against a bar of 0.40 and 1.71 for predicting no change", "least_change_taken_as_resolved": "0.8 eV"}}, "failed": {"a barrier's change between two metals on one substrate": "an error of 0.44 eV, against a bar of 0.40 and 0.38 for predicting no change", "work of separation": "an error in a change of 1.04 J/m², against a bar of 0.45 and 0.54 for predicting no change"}}, "known_limit": "Against measurements of liquid metals on crystals with a gap, this method's works of separation did worse than predicting no change. They are those of ideal, clean faces, and can be many times the measured ones, above all on diamond, SiC and nitrides.", "warnings": ["Nothing tests how far the two crystals would react in time, or whether this interface could be grown. Other faces, endings or oxygen contents can give very different values."], "caution": "Some of these results are doubtful; see the notes after them.", "substrate": {"formula": "Cu3NbSe4", "space_group": "P-43m", "lattice_lengths_A": [5.622, 5.622, 5.622], "face": "(110)", "cells_in_the_ending": 1, "outer_planes_before_relaxing": "CuSe, CuNbSe₂ at 2.0 Å (the cut goes through a plane of Cu₂Se₂, and leaves it partly filled, with CuSe)", "on_the_relaxed_bare_face": "each element's outermost atom lies at a depth of 0.0 Å for Se, 0.4 Å for Cu and 2.0 Å for Nb", "hse06_gap_eV": 2.15, "r2scan_rvv10_gap_without_spin_orbit_coupling_eV": 1.51, "spin_orbit_coupling_included": true, "bare_ionisation_energy_eV": 5.36, "bare_electron_affinity_eV": 3.22}, "film": {"formula": "As", "space_group": "R-3m", "lattice_lengths_A": [3.765, 3.765, 10.711], "face": "(0001)", "cells_in_the_ending": 1, "outer_planes_before_relaxing": "As, As at 1.3 Å", "note": "The lattice lengths are the unstrained crystal's, and the bare levels the strained film's.", "bare_work_function_eV": 4.52}, "fit": "11 cells of As(0001) on 3 of Cu₃NbSe₄(110), with [41-50] along [1-11], in 134.1 Å² and 232 atoms; the film is strained by +2.9% and −3.5% in the plane and +1.1% along its normal", "values": {"electron_barrier_eV": 1.55, "hole_barrier_eV": 0.6, "work_of_separation_J_per_m2": 0.47, "shortest_distance_across_A": 2.31, "interface_dipole_eV": -0.25}, "standard_errors": {}, "definitions": {"electron_barrier_eV": "The substrate's conduction edge less the Fermi level.", "hole_barrier_eV": "The Fermi level less the substrate's valence edge.", "work_of_separation_J_per_m2": "The energy to part the interface into two relaxed slabs, with the film still strained.", "shortest_distance_across_A": "The shortest distance between an atom of the substrate and one of the film.", "interface_dipole_eV": "How far joining raises the film's levels against the substrate's, from where a common vacuum level puts them."}, "search": ["the learned potential PET-MAD, with D3's dispersion, relaxed 32 placings, and has a work of separation of 0.49 J/m² for this one", "Cu₃NbSe₄ ends, before relaxing and in one cell of its face, in CuSe, CuNbSe₂ at 2.0 Å (the cut goes through a plane of Cu₂Se₂, and leaves it partly filled, with CuSe)", "As ends, before relaxing and in one cell of its face, in As, As at 1.3 Å"], "other_endings": [], "bonding": "shortest distance across 2.31 Å (As–Cu, the film's atom first); contacts within 1.17 times their covalent radii and 0.7 Å of both atoms' shortest: As–Cu 2.2 per nm² at 2.31–2.41 Å", "structure": {"cell_A": [[5.622, 7.951, 0.0], [-11.245, 7.951, 0.0], [0.0, 0.0, 51.84]], "symbols": "Se Cu Cu Nb Se Se Se Cu Cu Se Cu Nb Se Se Se Cu Cu Se Cu Nb Se Se Se Cu Cu Se Cu Nb Se Se Se Cu Cu Se Cu Nb Se Se Se Cu Cu Se Cu Nb Se Se Cu Se Se Cu Cu Nb Se Se Se Cu Cu Se Cu Nb Se Se Se Cu Cu Se Cu Nb Se Se Se Cu Cu Se Cu Nb Se Se Se Cu Cu Se Cu Nb Se Se Se Cu Cu Se Cu Nb Se Se Cu Se Se Cu Cu Nb Se Se Se Cu Cu Se Cu Nb Se Se Se Cu Cu Se Cu Nb Se Se Se Cu Cu Se Cu Nb Se Se Se Cu Cu Se Cu Nb Se Se Se Cu Cu Se Cu Nb Se Se Cu Se As As As As As As As As As As As As As As As As As As As As As As As As As As As As As As As As As As As As As As As As As As As As As As As As As As As As As As As As As As As As As As As As As As As As As As As As As As As As As As As As As As As As As As As As", "substrate_atoms": 144, "positions_from_the_learned_potential_A": [[-6.95, 8.19, 6.59], [-2.57, 10.07, 7.08], [0.01, 0.03, 8.61], [-8.43, 7.94, 8.56], [-4.24, 10.01, 8.7], [-4.23, 13.95, 8.56], [-1.4, 11.93, 10.57], [-2.86, 13.9, 10.56], [-2.77, 9.91, 10.62], [-7.04, 7.91, 10.57], [-5.62, 11.93, 12.57], [-2.81, 11.93, 12.57], [-4.23, 13.93, 12.57], [-4.23, 9.93, 12.57], [-1.4, 7.95, 14.55], [-2.81, 9.94, 14.56], [-2.81, 13.91, 14.56], [-1.4, 11.93, 14.57], [-5.62, 7.95, 16.55], [-2.81, 7.95, 16.55], [-4.23, 9.95, 16.55], [-4.23, 13.9, 16.55], [-1.4, 11.93, 18.52], [-2.81, 13.91, 18.53], [-2.81, 9.94, 18.53], [-1.4, 7.95, 18.55], [-5.62, 11.93, 20.52], [-2.81, 11.93, 20.52], [-4.23, 13.93, 20.52], [-4.23, 9.93, 20.52], [-1.4, 7.95, 22.5], [-2.81, 9.94, 22.51], [-2.81, 13.91, 22.51], [-1.4, 11.93, 22.52], [-5.62, 7.95, 24.5], [-2.81, 7.95, 24.5], [-4.23, 9.95, 24.5], [-4.23, 13.9, 24.5], [-1.3, 11.94, 26.41], [-8.35, 5.96, 26.47], [-2.73, 9.97, 26.36], [-1.39, 7.95, 26.49], [-5.54, 12.04, 28.13], [-2.8, 11.82, 28.34], [-4.08, 13.94, 28.53], [-4.31, 9.96, 28.17], [-3.16, 13.16, 30.62], [-1.5, 11.45, 30.33], [4.3, 8.19, 6.59], [-8.19, 10.07, 7.08], [0.01, 7.99, 8.61], [2.81, 7.94, 8.56], [1.38, 2.06, 8.7], [1.4, 6.0, 8.56], [-7.02, 11.93, 10.57], [2.76, 5.95, 10.56], [-8.39, 9.91, 10.62], [4.21, 7.91, 10.57], [-0.0, 3.98, 12.57], [2.81, 3.98, 12.57], [1.4, 5.98, 12.57], [1.4, 1.98, 12.57], [-7.02, 7.95, 14.55], [-8.43, 9.94, 14.56], [2.81, 5.96, 14.56], [-7.02, 11.93, 14.57], [0.0, 0.0, 16.55], [-8.43, 7.95, 16.55], [1.4, 2.0, 16.55], [1.4, 5.95, 16.55], [-7.02, 11.93, 18.52], [2.81, 5.96, 18.53], [-8.43, 9.94, 18.53], [-7.02, 7.95, 18.55], [0.0, 3.98, 20.52], [-8.43, 11.93, 20.52], [1.4, 5.98, 20.52], [-9.85, 9.93, 20.52], [-7.02, 7.95, 22.5], [-8.43, 9.94, 22.51], [2.81, 5.96, 22.51], [-7.02, 11.93, 22.52], [0.0, 0.0, 24.5], [-8.43, 7.95, 24.5], [1.4, 2.0, 24.5], [1.4, 5.95, 24.5], [-7.12, 12.0, 26.35], [2.74, 6.04, 26.55], [-8.47, 9.97, 26.49], [-7.02, 7.98, 26.49], [0.1, 4.03, 28.4], [-8.33, 11.96, 28.49], [1.5, 6.04, 28.68], [-9.74, 10.0, 28.53], [2.96, 5.8, 30.61], [-6.67, 12.06, 30.26], [-1.33, 8.19, 6.59], [-2.57, 2.12, 7.08], [-5.62, 7.99, 8.61], [-2.81, 7.94, 8.56], [1.38, 10.01, 8.7], [-4.23, 6.0, 8.56], [-1.4, 3.98, 10.57], [-2.86, 5.95, 10.56], [-2.77, 1.96, 10.62], [-1.41, 7.91, 10.57], [0.0, 11.93, 12.57], [-2.81, 3.98, 12.57], [-4.23, 5.98, 12.57], [1.4, 9.93, 12.57], [4.23, 7.95, 14.55], [2.81, 9.94, 14.56], [-2.81, 5.96, 14.56], [-1.4, 3.98, 14.57], [-0.0, 7.95, 16.55], [2.81, 7.95, 16.55], [1.4, 9.95, 16.55], [-4.23, 5.95, 16.55], [-1.4, 3.98, 18.52], [-2.81, 5.96, 18.53], [2.81, 9.94, 18.53], [4.23, 7.95, 18.55], [-0.0, 11.93, 20.52], [-2.81, 3.98, 20.52], [-4.23, 5.98, 20.52], [1.4, 9.93, 20.52], [4.23, 7.95, 22.5], [2.81, 9.94, 22.51], [-2.81, 5.96, 22.51], [-1.4, 3.98, 22.52], [-0.0, 7.95, 24.5], [2.81, 7.95, 24.5], [1.4, 9.95, 24.5], [-4.23, 5.95, 24.5], [-1.39, 4.02, 26.47], [-2.85, 5.98, 26.55], [-2.8, 2.02, 26.46], [4.22, 7.98, 26.49], [0.04, 11.82, 28.48], [-2.75, 3.91, 28.5], [-4.21, 5.92, 28.65], [1.49, 9.89, 28.48], [-2.92, 5.57, 30.62], [-1.25, 3.91, 30.4], [-4.37, 7.32, 45.25], [-6.57, 7.09, 43.96], [-8.67, 6.93, 41.53], [-4.21, 7.44, 40.25], [-6.43, 7.19, 37.92], [-8.65, 6.96, 36.63], [-4.11, 7.63, 34.18], [-6.29, 7.32, 32.9], [-3.86, 3.7, 45.25], [-0.44, 11.43, 43.96], [-2.53, 11.27, 41.53], [-3.7, 3.82, 40.25], [-0.3, 11.52, 37.92], [-2.5, 11.3, 36.63], [-3.47, 3.92, 34.25], [0.02, 11.69, 32.96], [-1.3, 9.49, 45.25], [-3.5, 9.26, 43.96], [-5.6, 9.1, 41.53], [-1.15, 9.6, 40.25], [-3.37, 9.36, 37.92], [-5.56, 9.14, 36.64], [-0.99, 9.7, 34.11], [-3.19, 9.5, 32.79], [-0.28, 2.26, 45.25], [-2.48, 2.03, 43.96], [1.05, 9.82, 41.53], [-0.13, 2.38, 40.25], [-2.34, 2.13, 37.92], [1.09, 9.86, 36.63], [0.04, 2.49, 34.02], [-2.22, 2.23, 32.85], [2.28, 8.04, 45.25], [0.07, 7.82, 43.96], [-2.02, 7.66, 41.53], [2.43, 8.16, 40.25], [0.21, 7.91, 37.92], [-1.98, 7.69, 36.64], [2.47, 8.25, 34.14], [0.37, 8.1, 32.74], [-0.79, 5.87, 45.25], [-2.99, 5.65, 43.96], [-5.09, 5.49, 41.53], [-0.64, 5.99, 40.25], [-2.86, 5.74, 37.92], [-5.06, 5.53, 36.63], [-0.42, 6.11, 33.99], [-2.75, 5.93, 32.92], [-7.95, 8.76, 45.25], [-10.15, 8.54, 43.96], [4.62, 8.38, 41.53], [-7.79, 8.88, 40.25], [-10.01, 8.63, 37.92], [4.66, 8.41, 36.63], [-7.73, 8.9, 34.25], [-9.82, 8.78, 32.75], [-5.39, 14.55, 45.25], [3.65, 6.37, 43.96], [1.56, 6.21, 41.53], [-5.24, 14.66, 40.25], [3.79, 6.46, 37.92], [1.59, 6.24, 36.63], [-5.2, 14.81, 33.94], [3.73, 6.58, 32.75], [2.79, 4.43, 45.25], [0.59, 4.2, 43.96], [-1.51, 4.04, 41.53], [2.94, 4.54, 40.25], [0.72, 4.3, 37.92], [-1.46, 4.08, 36.63], [3.04, 4.63, 34.17], [1.0, 4.45, 32.7], [-1.81, 13.1, 45.25], [-4.01, 12.88, 43.96], [-6.11, 12.72, 41.53], [-7.28, 5.27, 40.25], [-3.88, 12.97, 37.92], [-6.07, 12.75, 36.64], [-7.06, 5.37, 34.21], [-3.68, 13.16, 32.88], [-4.88, 10.93, 45.25], [-7.08, 10.71, 43.96], [-9.18, 10.55, 41.53], [-4.73, 11.05, 40.25], [-6.94, 10.8, 37.92], [-9.14, 10.58, 36.64], [-4.55, 11.14, 34.11], [-6.83, 10.83, 32.98]], "relaxed_positions_A": [[-6.95, 8.19, 6.59], [-2.57, 10.07, 7.08], [0.01, 0.03, 8.61], [-8.43, 7.94, 8.56], [-4.24, 10.01, 8.7], [-4.23, 13.95, 8.56], [-1.4, 11.93, 10.57], [-2.86, 13.9, 10.56], [-2.77, 9.91, 10.62], [-7.04, 7.91, 10.57], [-5.62, 11.93, 12.57], [-2.81, 11.93, 12.57], [-4.23, 13.93, 12.57], [-4.23, 9.93, 12.57], [-1.4, 7.95, 14.55], [-2.81, 9.94, 14.56], [-2.81, 13.91, 14.56], [-1.4, 11.93, 14.57], [-5.62, 7.95, 16.55], [-2.81, 7.95, 16.55], [-4.23, 9.95, 16.55], [-4.23, 13.9, 16.55], [-1.4, 11.93, 18.52], [-2.81, 13.91, 18.53], [-2.81, 9.94, 18.53], [-1.4, 7.95, 18.55], [-5.62, 11.93, 20.52], [-2.81, 11.93, 20.52], [-4.23, 13.93, 20.52], [-4.23, 9.93, 20.52], [-1.4, 7.95, 22.5], [-2.81, 9.94, 22.51], [-2.81, 13.91, 22.51], [-1.4, 11.93, 22.52], [-5.62, 7.95, 24.5], [-2.81, 7.95, 24.5], [-4.23, 9.95, 24.5], [-4.23, 13.9, 24.5], [-1.3, 11.93, 26.41], [-8.35, 5.97, 26.47], [-2.75, 9.95, 26.39], [-1.39, 7.94, 26.5], [-5.55, 12.01, 28.16], [-2.81, 11.83, 28.34], [-4.1, 13.94, 28.52], [-4.3, 9.95, 28.23], [-3.19, 13.21, 30.62], [-1.51, 11.53, 30.35], [4.3, 8.19, 6.59], [-8.19, 10.07, 7.08], [0.01, 7.99, 8.61], [2.81, 7.94, 8.56], [1.38, 2.06, 8.7], [1.4, 6.0, 8.56], [-7.02, 11.93, 10.57], [2.76, 5.95, 10.56], [-8.39, 9.91, 10.62], [4.21, 7.91, 10.57], [0.0, 3.98, 12.57], [2.81, 3.98, 12.57], [1.4, 5.98, 12.57], [1.4, 1.98, 12.57], [-7.02, 7.95, 14.55], [-8.43, 9.94, 14.56], [2.81, 5.96, 14.56], [-7.02, 11.93, 14.57], [0.0, 0.0, 16.55], [-8.43, 7.95, 16.55], [1.4, 2.0, 16.55], [1.4, 5.95, 16.55], [-7.02, 11.93, 18.52], [2.81, 5.96, 18.53], [-8.43, 9.94, 18.53], [-7.02, 7.95, 18.55], [0.0, 3.98, 20.52], [-8.43, 11.93, 20.52], [1.4, 5.98, 20.52], [-9.85, 9.93, 20.52], [-7.02, 7.95, 22.5], [-8.43, 9.94, 22.51], [2.81, 5.96, 22.51], [-7.02, 11.93, 22.52], [0.0, 0.0, 24.5], [-8.43, 7.95, 24.5], [1.4, 2.0, 24.5], [1.4, 5.95, 24.5], [-7.11, 11.99, 26.36], [2.77, 6.03, 26.54], [-8.47, 9.97, 26.49], [-7.01, 7.98, 26.49], [0.09, 4.04, 28.41], [-8.34, 11.96, 28.49], [1.51, 6.06, 28.66], [-9.76, 10.01, 28.53], [3.03, 5.9, 30.55], [-6.7, 12.06, 30.27], [-1.33, 8.19, 6.59], [-2.57, 2.12, 7.08], [-5.62, 7.99, 8.61], [-2.81, 7.94, 8.56], [1.38, 10.01, 8.7], [-4.23, 6.0, 8.56], [-1.4, 3.98, 10.57], [-2.86, 5.95, 10.56], [-2.77, 1.96, 10.62], [-1.41, 7.91, 10.57], [0.0, 11.93, 12.57], [-2.81, 3.98, 12.57], [-4.23, 5.98, 12.57], [1.4, 9.93, 12.57], [4.23, 7.95, 14.55], [2.81, 9.94, 14.56], [-2.81, 5.96, 14.56], [-1.4, 3.98, 14.57], [0.0, 7.95, 16.55], [2.81, 7.95, 16.55], [1.4, 9.95, 16.55], [-4.23, 5.95, 16.55], [-1.4, 3.98, 18.52], [-2.81, 5.96, 18.53], [2.81, 9.94, 18.53], [4.23, 7.95, 18.55], [0.0, 11.93, 20.52], [-2.81, 3.98, 20.52], [-4.23, 5.98, 20.52], [1.4, 9.93, 20.52], [4.23, 7.95, 22.5], [2.81, 9.94, 22.51], [-2.81, 5.96, 22.51], [-1.4, 3.98, 22.52], [0.0, 7.95, 24.5], [2.81, 7.95, 24.5], [1.4, 9.95, 24.5], [-4.23, 5.95, 24.5], [-1.39, 4.02, 26.47], [-2.84, 5.98, 26.55], [-2.8, 2.01, 26.47], [4.23, 7.98, 26.49], [0.03, 11.85, 28.46], [-2.76, 3.92, 28.5], [-4.2, 5.93, 28.65], [1.47, 9.9, 28.48], [-2.9, 5.62, 30.63], [-1.26, 3.92, 30.41], [-4.38, 7.32, 45.16], [-6.58, 7.09, 43.86], [-8.68, 6.93, 41.43], [-4.23, 7.44, 40.16], [-6.45, 7.19, 37.82], [-8.66, 6.97, 36.53], [-4.1, 7.61, 34.2], [-6.28, 7.33, 32.91], [-3.87, 3.7, 45.16], [-0.45, 11.43, 43.86], [-2.54, 11.27, 41.43], [-3.72, 3.82, 40.16], [-0.31, 11.52, 37.82], [-2.51, 11.31, 36.55], [-3.47, 3.91, 34.23], [-0.02, 11.67, 32.95], [-1.31, 9.48, 45.16], [-3.52, 9.26, 43.86], [-5.61, 9.1, 41.43], [-1.16, 9.6, 40.16], [-3.38, 9.35, 37.82], [-5.58, 9.14, 36.55], [-1.01, 9.69, 34.12], [-3.2, 9.49, 32.79], [-0.29, 2.26, 45.16], [-2.49, 2.03, 43.86], [1.03, 9.82, 41.43], [-0.14, 2.38, 40.16], [-2.36, 2.13, 37.82], [1.07, 9.86, 36.55], [0.01, 2.47, 34.07], [-2.23, 2.21, 32.85], [2.26, 8.04, 45.16], [0.06, 7.82, 43.86], [-2.03, 7.66, 41.43], [2.42, 8.16, 40.16], [0.2, 7.91, 37.82], [-2.0, 7.69, 36.55], [2.48, 8.23, 34.16], [0.37, 8.07, 32.78], [-0.8, 5.87, 45.16], [-3.0, 5.65, 43.86], [-5.1, 5.49, 41.43], [-0.65, 5.99, 40.16], [-2.87, 5.74, 37.82], [-5.07, 5.53, 36.55], [-0.45, 6.1, 34.05], [-2.74, 5.92, 32.92], [-7.96, 8.76, 45.16], [-10.16, 8.54, 43.86], [4.61, 8.38, 41.43], [-7.8, 8.88, 40.16], [-10.02, 8.63, 37.82], [4.65, 8.42, 36.55], [-7.71, 8.91, 34.27], [-9.83, 8.77, 32.8], [-5.4, 14.54, 45.16], [3.64, 6.37, 43.86], [1.54, 6.21, 41.43], [-5.25, 14.66, 40.16], [3.78, 6.46, 37.82], [1.58, 6.24, 36.54], [-5.18, 14.79, 34.01], [3.75, 6.59, 32.74], [2.78, 4.43, 45.16], [0.57, 4.2, 43.86], [-1.52, 4.04, 41.43], [2.93, 4.54, 40.16], [0.71, 4.29, 37.82], [-1.48, 4.08, 36.55], [3.06, 4.64, 34.14], [0.93, 4.41, 32.76], [-1.82, 13.1, 45.16], [-4.03, 12.88, 43.86], [-6.12, 12.72, 41.43], [-7.29, 5.27, 40.16], [-3.89, 12.97, 37.82], [-6.08, 12.76, 36.55], [-7.07, 5.37, 34.21], [-3.66, 13.17, 32.88], [-4.89, 10.93, 45.16], [-7.09, 10.71, 43.86], [-9.19, 10.55, 41.43], [-4.74, 11.05, 40.16], [-6.96, 10.8, 37.82], [-9.16, 10.58, 36.55], [-4.55, 11.16, 34.09], [-6.83, 10.82, 32.95]], "largest_force_eV_per_A": 0.024}, "notes_on_the_results": {"warnings": ["Cu₃NbSe₄'s bare levels, and so the dipole, are those of its partly filled plane, and may be far from a real surface's. So may the line-up, where the crystals hardly bond.", "As has few states at its Fermi level, which its faces, strain or doping can therefore move, and it's calculated without spin–orbit coupling."]}, "run_times": ["structure search with the learned potential PET-MAD and D3 (232 atoms): 389 s on 16 vCPUs (AMD EPYC).", "r²SCAN+rVV10 potentials and edges of a bulk crystal in our DFT code (8 atoms): 6 s on 16 vCPUs (AMD EPYC).", "HSE06 band edges of a bulk crystal in our DFT code (8 atoms): 23 s on 16 vCPUs (AMD EPYC).", "r²SCAN+rVV10 relaxation of a slab in our DFT code, 3 runs (88 to 232 atoms): 95 to 1,259 s each on 16 vCPUs (AMD EPYC).", "r²SCAN+rVV10 single point of a slab in our DFT code, 2 runs (144 to 232 atoms): 187 to 740 s each on 60 vCPUs (AMD EPYC, Intel Xeon).", "r²SCAN+rVV10 single point of a slab in our DFT code (88 atoms): 117 s on 16 vCPUs (AMD EPYC)."]}